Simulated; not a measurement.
{"formula": "Eu3GdAl8", "space_group": "R3m", "property": "plasma frequency and Fermi velocity", "method": {"name": "r²SCAN", "program": "The DFT code and BoltzTraP2 26.3.1", "known_error": "In our tests on 28 metals, its plasma frequencies missed the measured ones by 13% in the median and were mostly too high, most of all in the magnets Fe and FeSn, at 1.7 and 2.6 times the measured."}, "notes": ["BoltzTraP2 interpolated the bands from 2475 irreducible k-points. The sums over the Fermi surface are at 300 K, without spin–orbit coupling. The plasma frequency is Drude's, unscreened. All electrons are taken to have one mean free path λ, which isn't calculated. Correlations that make electrons heavier are left out.", "These are the figures of the magnetic order that is given, and can change much with that order.", "The remaining notes are on the crystal's structure and ground state.", "r²SCAN puts Eu's filled 4f levels too high, which narrows the gap of a compound of divalent Eu or closes it, and its volume can be 5% too small.", "r²SCAN can choose the wrong magnetic order in a metal."], "values": {"plasma_frequency_eV": 2.69, "rms_fermi_velocity_1e5_m_per_s": 3.24, "resistivity_times_mean_free_path_1e-16_ohm_m2": 23.4, "lowest_plasma_frequency_eV": 1.71, "highest_plasma_frequency_eV": 3.06, "resistivity_times_mean_free_path_along_best_axis_1e-16_ohm_m2": 18.6, "resistivity_times_mean_free_path_along_worst_axis_1e-16_ohm_m2": 48.3}, "structure": {"cell": {"a": 5.662, "c": 27.63}, "sites": [["Eu", "3a", 0, 0, 0], ["Eu", "3a", 0, 0, 0.124], ["Eu", "3a", 0, 0, 0.4982], ["Gd", "3a", 0, 0, 0.6237], ["Al", "3a", 0, 0, 0.3116], ["Al", "3a", 0, 0, 0.8112], ["Al", "9b", 0.1661, 0.8339, 0.896], ["Al", "9b", 0.1674, 0.8326, 0.3936]], "relaxed_in": "r²SCAN", "starting_structure": "a guess, made by putting other elements into another crystal's structure, and relaxing or resizing it with learned potentials"}, "ground_state": {"method": "r²SCAN", "program": "dft", "energy_above_hull_meV_per_atom": 6, "magnetic_order": "antiferromagnetic"}, "notes_on_the_results": {"notes": ["The plasma frequency is 3.06 eV in the ab plane and 1.71 along c, with a root mean square of 2.69. On their own k-mesh, these sums have 0.56 states per eV and atom at the Fermi level.", "The resistivity times λ is 18.6 × 10⁻¹⁶ Ω m² in the ab plane and 48.3 along c, with a harmonic mean of 23.4."]}, "run_times": {"this_property": ["r²SCAN single point with band energies, 18 runs (24 atoms, 196 k-points, spin-polarised): from 49 s (bands at 20 k-points) to 13 min (bands at 320 k-points) on 16 vCPUs, summing to 88 min.", "BoltzTraP2, band interpolation and Boltzmann transport, 6 runs (24 atoms, 58 bands): from 7 s (20 irreducible k-points) to 91 s (2,475 irreducible k-points) on 4 vCPUs (AMD EPYC), summing to 2.5 min.", "Together these used 24 vCPU-hours."]}}